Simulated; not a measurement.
{"formula": "Zr2Ti3Sn4", "space_group": "P2_1/c", "property": "plasma frequency and Fermi velocity", "method": {"name": "r²SCAN", "program": "The DFT code and BoltzTraP2 26.3.1", "known_error": "In our tests on 28 metals, its plasma frequencies missed the measured ones by 13% in the median and were mostly too high, most of all in the magnets Fe and FeSn, at 1.7 and 2.6 times the measured."}, "notes": ["BoltzTraP2 interpolated the bands from 1210 irreducible k-points. The sums over the Fermi surface are at 300 K, without spin–orbit coupling. The plasma frequency is Drude's, unscreened. All electrons are taken to have one mean free path λ, which isn't calculated. Correlations that make electrons heavier are left out."], "structure": {"cell": {"a": 7.389, "b": 7.385, "c": 7.268, "beta": 110.54}, "sites": [["Zr", "4e", 0.3154, 0.1701, 0.4505], ["Ti", "2a", 0, 0, 0], ["Ti", "4e", 0.2498, 0.6676, 0.2552], ["Sn", "4e", 0.0089, 0.1387, 0.6421], ["Sn", "4e", 0.4153, 0.5398, 0.655]], "relaxed_in": "r²SCAN", "starting_structure": "a guess, made by putting other elements into another crystal's structure, and relaxing or resizing it with learned potentials"}, "values": {"plasma_frequency_eV": 2.13, "rms_fermi_velocity_1e5_m_per_s": 2.25, "resistivity_times_mean_free_path_1e-16_ohm_m2": 26.3, "lowest_plasma_frequency_eV": 1.77, "highest_plasma_frequency_eV": 2.35, "resistivity_times_mean_free_path_along_best_axis_1e-16_ohm_m2": 21.9, "resistivity_times_mean_free_path_along_worst_axis_1e-16_ohm_m2": 37.1}, "ground_state": {"method": "r²SCAN", "program": "dft", "energy_above_hull_meV_per_atom": 0, "magnetic_order": "none"}, "notes_on_the_results": {"notes": ["The plasma frequency is 2.35 eV at 10° from a, 2.24 along b and 1.77 at 10° from the normal to the ab plane, with a root mean square of 2.13. On their own k-mesh, these sums have 0.71 states per eV and atom at the Fermi level.", "The resistivity times λ is 21.9 × 10⁻¹⁶ Ω m² at 5° from a, 24.2 along b and 37.1 at 5° from the normal to the ab plane, with a harmonic mean of 26.3."]}, "run_times": {"this_property": ["r²SCAN single point with band energies, 7 runs (18 atoms, 128 k-points): from 18 s (bands at 65 k-points) to 1.7 min (bands at 1,210 k-points) on 16 vCPUs (AMD EPYC), summing to 6.0 min.", "BoltzTraP2, band interpolation and Boltzmann transport, 4 runs (18 atoms): from 3 s (9 bands, 65 irreducible k-points) to 8 s (10 bands, 1,210 irreducible k-points) on 4 vCPUs (AMD EPYC), summing to 17 s.", "Together these used 97 vCPU-minutes."]}}